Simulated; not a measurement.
{"series": "Adsorption of the compounds M(NMe2)4 on fluorinated wurtzite ZnO(10-10), with 11.9 F per nm²", "what_changes": "the central atom M", "about": "These values are gathered from the members' own records, and the series may have further members that aren't given here. A pair of members is compared in the methods that have both. The methods disagree on it if two put it in opposite orders, each by more than any stated margin, and it's otherwise too close to tell if one is within that margin. Signs are counted likewise. A percentage is null where the mean size is within the margin. Agreement between methods doesn't show that they're right.", "quantities": [{"quantity": "adsorption energy, in eV", "methods_and_checks": ["Plane-wave PAW DFT, with one adsorbate in a periodic slab's cell. A learned potential proposed the poses, r²SCAN+rVV10 relaxed the best, and the other functionals took its lowest structure, which they relaxed again on metals and left as it was elsewhere, so another form may be lower in them. Each value is for the lowest structure found in which the adsorbate stays whole, counted from the clean slab and the free adsorbate, and is negative for binding. A member that reacted in every start, or in effect in its lowest structure, is missing. Reactions weren't searched for and no barrier was calculated, so a member with no remark on a lower product may be only metastable too. Members can also differ in their cell, as each one's coverage shows, and unlike surfaces in their slab's thickness and in how fully they're ended."], "members": [{"member": "Zr(NMe2)4", "note": "0.5 per nm²; Zr bonded to the surface's F at 2.20 Å, with 1 Zn–O bond of the slab opened; counted from a metastable form of the clean slab; its class is unchecked against measurements", "r²SCAN+rVV10": -3.04, "rev-vdW-DF2": -2.6, "RPBE-D3": -2.52, "HSE06-D3": -2.79, "ωB97M-V": -2.99}, {"member": "Sn(NMe2)4", "note": "0.7 per nm²; N bonded to the surface's Zn at 1.96 Å, with 1 Zn–O bond of the slab opened; counted from a metastable form of the clean slab; its class is unchecked against measurements", "r²SCAN+rVV10": -2.72, "rev-vdW-DF2": -2.31, "RPBE-D3": -2.26, "HSE06-D3": -2.41, "ωB97M-V": -2.6}, {"member": "Hf(NMe2)4", "note": "0.5 per nm²; Hf bonded to the surface's F at 2.16 Å, with 1 Zn–O bond of the slab opened; counted from a metastable form of the clean slab; its class is unchecked against measurements", "r²SCAN+rVV10": -2.94, "rev-vdW-DF2": -2.5, "RPBE-D3": -2.42, "HSE06-D3": -2.7, "ωB97M-V": -2.91}], "agreement": {"margin": 0.05, "all methods": {"on_each_member's_sign": {"agree": 3, "disagree": 0}, "on_each_pair's_order": {"agree": 3, "disagree": 0}}, "rev-vdW-DF2 against r²SCAN+rVV10": {"on_each_member's_sign": {"agree": 3, "disagree": 0}, "on_each_pair's_order": {"agree": 3, "disagree": 0}, "mean_difference": 0.43, "mean_absolute_difference_as_percent_of_the_mean_size": 14.8, "mean_absolute_difference_in_changes_between_members_as_percent_of_their_mean_size": 9.4}, "RPBE-D3 against r²SCAN+rVV10": {"on_each_member's_sign": {"agree": 3, "disagree": 0}, "on_each_pair's_order": {"agree": 3, "disagree": 0}, "mean_difference": 0.5, "mean_absolute_difference_as_percent_of_the_mean_size": 17.2, "mean_absolute_difference_in_changes_between_members_as_percent_of_their_mean_size": 18.7}, "HSE06-D3 against r²SCAN+rVV10": {"on_each_member's_sign": {"agree": 3, "disagree": 0}, "on_each_pair's_order": {"agree": 3, "disagree": 0}, "mean_difference": 0.267, "mean_absolute_difference_as_percent_of_the_mean_size": 9.2, "mean_absolute_difference_in_changes_between_members_as_percent_of_their_mean_size": 21.9}, "ωB97M-V against r²SCAN+rVV10": {"on_each_member's_sign": {"agree": 3, "disagree": 0}, "on_each_pair's_order": {"agree": 3, "disagree": 0}, "mean_difference": 0.0667, "mean_absolute_difference_as_percent_of_the_mean_size": 2.3, "mean_absolute_difference_in_changes_between_members_as_percent_of_their_mean_size": 28.1}}}]}